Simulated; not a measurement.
{"formula": "V2CTe2", "space_group": "P-3m1", "property": "magnetic ground state among collinear orders", "method": {"name": "r²SCAN+rVV10", "program": "dft", "known_error": "On metals of V to Ni other than oxides and halides in our tests, it told rightly whether a magnet has a net moment or is an antiferromagnet in 82 of 96, made strong magnets' net moments 14% too large on average, and gave moments to 13 of 22 that have no magnetic order. Its competing phases and elements may have used any of our builds. Put on one zero, their energies agreed within 0.13 meV per atom in nine of ten, but about one magnetic run in fifty ended in another state."}, "notes": ["The values leave out spin–orbit coupling."], "values": {"magnetic_order": "none", "kind_of_order_is_decided_in_this_method": true, "net_moment_μB_per_formula_unit": 0.0}, "structure": {"cell": {"a": 3.247, "c": 9.541}, "sites": [["V", "2d", "1/3", "2/3", 0.1037], ["C", "1a", 0, 0, 0], ["Te", "2d", "1/3", "2/3", 0.6919]], "relaxed_in": "r²SCAN+rVV10", "starting_structure": "a guess, made by putting other elements into a known structure and scaling its cell"}, "ground_state": {"method": "r²SCAN+rVV10", "program": "dft", "energy_above_hull_meV_per_atom": 150}, "notes_on_the_results": {"notes": ["No state is clearly lower than this one, of those found from nine collinear starts."]}}